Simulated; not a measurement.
{"formula": "Ba3HfF10", "space_group": "Cmcm", "property": "elastic stiffness", "method": {"name": "r²SCAN, from the stresses under strains of about 1% with the atoms relaxed, at 0 K", "program": "dft", "known_error": "In our tests of r²SCAN on semiconductors and insulators without moments, the bulk modulus was typically 6% from the measured one (167 crystals), and the shear modulus 4%, mostly too high (57)."}, "notes": ["The constants are the independent ones, in Voigt's notation, with x along a and y in the plane of a and b.", "The first three moduli are a polycrystal's, as Hill's means of Reuss's and Voigt's bounds, and they give the sound speeds and the Debye temperature. The hydrostatic bulk modulus is a single crystal's, in the limit of zero pressure. The minimum conductivity is Cahill's estimate of what vibrations alone would carry in the same solid fully disordered, at high temperature, and isn't the crystal's.", "An elastically stable crystal can still have unstable vibrations.", "The values leave out spin–orbit coupling.", "The remaining notes are on the crystal's structure and ground state.", "The gap of a halide in r²SCAN is typically 25 to 35% too narrow, by our tests."], "structure": {"cell": {"a": 10.964, "b": 13.302, "c": 6.084}, "sites": [["Ba", "4c", 0, 0.1117, 0.25], ["Ba", "8g", 0.2133, 0.3884, 0.25], ["Hf", "4c", 0, 0.68, 0.25], ["F", "8e", 0.1387, 0, 0], ["F", "8f", 0, 0.3976, 0.0394], ["F", "8g", 0.1621, 0.5961, 0.25], ["F", "16h", 0.1165, 0.2315, 0.5412]], "relaxed_in": "r²SCAN", "starting_structure": "a guess, made by putting other elements into another crystal's structure, and relaxing or resizing it with learned potentials"}, "values": {"bulk_modulus_GPa": 65.1, "shear_modulus_GPa": 27.0, "young_modulus_GPa": 71.2, "poisson_ratio": 0.32, "elastically_stable": true, "elastic_constants_GPa": {"C11": 99.9, "C12": 48.3, "C13": 51.6, "C22": 96.5, "C23": 44.7, "C33": 100, "C44": 29.0, "C55": 26.0, "C66": 30.0}, "density_g_per_cm3": 5.84, "hydrostatic_bulk_modulus_GPa": 65.1, "bulk_modulus_bounds_GPa": [65.1, 65.1], "shear_modulus_bounds_GPa": [26.9, 27.1], "universal_anisotropy_index": 0.04, "bulk_over_shear_modulus": 2.41, "young_moduli_along_x_y_z_GPa": [65.0, 67.9, 68.3], "linear_compressibilities_along_x_y_z_per_TPa": [4.65, 5.7, 5.04], "longitudinal_sound_speed_km_per_s": 4.16, "transverse_sound_speed_km_per_s": 2.15, "mean_sound_speed_km_per_s": 2.41, "debye_temperature_K": 285, "minimum_lattice_thermal_conductivity_W_per_m_K": 0.75}, "ground_state": {"method": "r²SCAN", "program": "dft", "energy_above_hull_meV_per_atom": 4, "magnetic_order": "none"}, "run_times": {"this_property": ["r²SCAN relaxation in a fixed cell for the elastic constants, 7 runs (28 atoms, 48 k-points): from 16 s to 49 s (both of those: 5 steps) on 16 vCPUs, summing to 3.1 min."]}}